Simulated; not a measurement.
{"series": "Adsorption of PH3 on hydroxylated Al₂O₃", "what_changes": "its form and face", "about": "These values are gathered from the members' own records, and the series may have further members that aren't given here. A pair of members is compared in the methods that have both. The methods disagree on it if two put it in opposite orders, each by more than any stated margin, and it's otherwise too close to tell if one is within that margin. Signs are counted likewise. A percentage is null where the mean size is within the margin. Agreement between methods doesn't show that they're right.", "quantities": [{"quantity": "adsorption energy, in eV", "methods_and_checks": ["Plane-wave PAW DFT, with one adsorbate in a periodic slab's cell. A learned potential proposed the poses, r²SCAN+rVV10 relaxed the best, and the other functionals took its lowest structure, which they relaxed again on metals and left as it was elsewhere, so another form may be lower in them. Each value is for the lowest structure found in which the adsorbate stays whole, counted from the clean slab and the free adsorbate, and is negative for binding. A member that reacted in every start, or in effect in its lowest structure, is missing. Reactions weren't searched for and no barrier was calculated, so a member with no remark on a lower product may be only metastable too. Members can also differ in their cell, as each one's coverage shows, and unlike surfaces in their slab's thickness and in how fully they're ended."], "members": [{"member": "hydroxylated α-Al₂O₃(0001), with 15.3 bridging OH per nm²", "note": "0.7 per nm²; no bond to the surface; its class is unchecked against measurements", "r²SCAN+rVV10": -0.32, "rev-vdW-DF2": -0.3, "RPBE-D3": -0.33, "HSE06-D3": -0.38, "ωB97M-V": -0.33}, {"member": "hydroxylated α-Al₂O₃(1-102), with 4.1 terminal OH and 4.1 bridging OH per nm²", "note": "0.8 per nm²; P bonded to the surface's Al at 2.52 Å; counted from a metastable form of the clean slab; its class is unchecked against measurements", "r²SCAN+rVV10": -0.95, "rev-vdW-DF2": -0.81, "RPBE-D3": -0.83, "HSE06-D3": -1.05, "ωB97M-V": -0.95}, {"member": "amorphous Al₂O₃ with 7.2 OH per nm²", "note": "0.9 per nm²; P bonded to the surface's Al at 2.64 Å; counted from a metastable form of the clean slab; its class is unchecked against measurements", "r²SCAN+rVV10": -0.5, "rev-vdW-DF2": -0.46, "RPBE-D3": -0.47, "HSE06-D3": -0.57, "ωB97M-V": -0.49}], "agreement": {"margin": 0.05, "all methods": {"on_each_member's_sign": {"agree": 3, "disagree": 0}, "on_each_pair's_order": {"agree": 3, "disagree": 0}}, "rev-vdW-DF2 against r²SCAN+rVV10": {"on_each_member's_sign": {"agree": 3, "disagree": 0}, "on_each_pair's_order": {"agree": 3, "disagree": 0}, "mean_difference": 0.0667, "mean_absolute_difference_as_percent_of_the_mean_size": 11.3, "mean_absolute_difference_in_changes_between_members_as_percent_of_their_mean_size": 19.0}, "RPBE-D3 against r²SCAN+rVV10": {"on_each_member's_sign": {"agree": 3, "disagree": 0}, "on_each_pair's_order": {"agree": 3, "disagree": 0}, "mean_difference": 0.0467, "mean_absolute_difference_as_percent_of_the_mean_size": 9.0, "mean_absolute_difference_in_changes_between_members_as_percent_of_their_mean_size": 20.6}, "HSE06-D3 against r²SCAN+rVV10": {"on_each_member's_sign": {"agree": 3, "disagree": 0}, "on_each_pair's_order": {"agree": 3, "disagree": 0}, "mean_difference": -0.0767, "mean_absolute_difference_as_percent_of_the_mean_size": 13.0, "mean_absolute_difference_in_changes_between_members_as_percent_of_their_mean_size": 6.3}, "ωB97M-V against r²SCAN+rVV10": {"on_each_member's_sign": {"agree": 3, "disagree": 0}, "on_each_pair's_order": {"agree": 3, "disagree": 0}, "mean_difference": 0.0, "mean_absolute_difference_as_percent_of_the_mean_size": 1.1, "mean_absolute_difference_in_changes_between_members_as_percent_of_their_mean_size": 3.2}}}]}